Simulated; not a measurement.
{"property": "segregation of a dopant, solute or vacancy to a planar fault", "host": "TiN", "host_structure": "rock-salt", "fault": "coherent twin boundary through the cations on (1 1 1)", "guest": "Cr on a site of Ti", "series": ["Guests on sites of Ti at the coherent twin boundary through the cations on (1 1 1) in rock-salt TiN"], "definition": "A segregation energy is that of the cell with the guest at a site, less that with it at the reference, 7.4 Å from the fault's middle. A negative one means that the fault binds the guest. The crystal is mirrored across the boundary.", "method": "r²SCAN, with plane waves and PAW, in a fixed periodic cell of 252 sites, in which the faults lie 17 Å apart and the guest 9.0 Å from its images. The learned potential PET-MAD, which knows no charge, relaxed 12 starts, with the guest or its neighbours pushed off each site. r²SCAN relaxed every atom, from each ideal site, keeping each start's symmetry. The plane waves faded out smoothly about a cutoff of 510 eV, with Gaussian smearing of 0.2 eV, and energies are taken to zero width. It was relaxed on 3×3×1 k-points, and its energy is on 8×8×2. The DFT code's search for lower electronic states ran on each final structure, on the coarser mesh, and included magnetic ones. PBEsol and RPBE repeated the main sites as single points on r²SCAN's structures, at 480 and 480 eV. The structures were scaled by 0.993 for PBEsol and 1.010 for RPBE, which brings the pure host to that functional's own volume. There is no spin–orbit coupling, and no vibration or temperature. Neighbours are listed out to 2.58 Å, or to 1.22 times the nearest one's distance if that is more. The guest was also pushed 0.3 Å and relaxed again, at the twin's own site along the normal and both ways in the plane, and at the farthest site along the normal.", "known_errors": "These segregation energies haven't been checked against measurements. Wider or longer cells, or denser k-meshes, moved the energies of ten substitutional solutes in nonmagnetic elemental metals by 0.005 eV (5%) on average, and at most by 0.02. Larger cells weren't tried in compounds. A search with three times the starts and no symmetry changed one of 13 cases drawn at random, none of them an interstitial, by over 0.01 eV. That was Ni in TiN, by 0.06, which can leave its site in several directions. A metal's expansion is an estimate, corrected by the finer mesh's stress and a guessed stiffness, and can differ by 0.05 Å from its relaxed structure's.", "doubts": ["Some of these results are doubtful; see the notes after them."], "segregation_energy_on_the_site_nearest_the_fault's_middle_eV": {"r2SCAN": 0.592}, "lowest_site_near_the_fault": {"height_ang": -2.48, "segregation_energy_eV": {"r2SCAN": -0.052, "PBEsol": -0.012, "RPBE": -0.028}}, "sites": [{"height_ang": 0.0, "segregation_energy_eV": {"r2SCAN": 0.592}, "r2SCAN": {"without_the_guest": {"neighbours_ang": "6 N at 2.159", "bader_charge_e": 1.68}, "neighbours_ang": "4 N at 2.080, 2 N at 2.429", "move_off_the_site_ang": 0.27, "bader_charge_e": 1.23, "moment_muB": 2.56, "segregation_on_the_coarser_mesh_eV": 0.55}}, {"height_ang": -2.48, "segregation_energy_eV": {"r2SCAN": -0.052, "PBEsol": -0.012, "RPBE": -0.028}, "r2SCAN": {"without_the_guest": {"neighbours_ang": "3 N at 2.096, 3 N at 2.116", "bader_charge_e": 1.88}, "neighbours_ang": "6 N at 2.083", "move_off_the_site_ang": 0.03, "bader_charge_e": 1.57, "moment_muB": 2.37, "segregation_on_the_coarser_mesh_eV": -0.08}}, {"height_ang": -4.94, "segregation_energy_eV": {"r2SCAN": 0.001}, "r2SCAN": {"without_the_guest": {"neighbours_ang": "3 N at 2.113, 3 N at 2.126", "bader_charge_e": 1.82}, "neighbours_ang": "6 N at 2.089", "move_off_the_site_ang": 0.01, "bader_charge_e": 1.56, "moment_muB": 2.33, "segregation_on_the_coarser_mesh_eV": -0.024}}, {"height_ang": -7.37, "role": "the reference", "stands_at_eV": 0.0, "r2SCAN": {"without_the_guest": {"neighbours_ang": "3 N at 2.111, 3 N at 2.120", "bader_charge_e": 1.83}, "neighbours_ang": "6 N at 2.088", "move_off_the_site_ang": 0.01, "bader_charge_e": 1.56, "moment_muB": 2.33}}], "change_in_the_fault's_energy_for_each_percent_of_those_sites_mJ_per_m2": {"about": "It's an estimate for dilute guests spread at random, with no segregation. One part sums the energies on the 3 atomic planes of Ti nearest the fault, and is uncertain by about 0.3, from the reference alone. The other is from the fault's own stress, as each per cent changes the lattice by −0.019%, taken as alike along all axes.", "r2SCAN": 8.9, "its_parts": {"from_the_sites": 10.1, "from_the_lattice": -1.2}}, "relaxation_volume_at_the_reference_from_the_cell's_pressure_r2SCAN_ang3": -1.1, "clean_fault_r2SCAN": {"energy_mJ_per_m2": 437, "expansion_along_the_normal_ang": 0.09, "volume_for_each_site_ang3": 9.53}, "perfect_crystal_r2SCAN": {"space_group": "Fm-3m (225)", "unstrained_cell_to_which_the_indices_refer": {"a_ang": 4.232, "b_ang": 4.232, "c_ang": 4.232, "alpha": 90.0, "beta": 90.0, "gamma": 90.0}, "bulk_modulus_at_fixed_shape_and_sites_GPa": 296}, "structures_r2SCAN": {"about": "The atoms are those nearest the guest, in Å from it, with z along the fault's normal.", "cell_ang": [[8.978, 0.0, 0.0], [-4.489, 7.775, 0.0], [0.0, 0.0, 34.388]], "at_a_height_of_0.0_ang": ["Cr 0.000 0.000 0.000", "N -0.231 1.609 -1.298", "N -0.231 1.609 1.298", "N 1.278 -1.004 -1.298", "N 1.278 -1.004 1.298", "N -1.768 -1.021 -1.316", "N -1.768 -1.021 1.316", "Ti 1.277 2.463 0.000", "Ti 2.772 -0.126 0.000", "Ti 1.270 0.733 -2.500", "Ti 1.270 0.733 2.500", "Ti 1.283 -2.729 0.000", "Ti -1.721 2.476 0.000", "Ti -0.246 -1.847 -2.461", "Ti -0.246 -1.847 2.461", "Ti -1.723 0.710 -2.461", "Ti -1.723 0.710 2.461", "Ti -1.741 -2.702 0.000", "Ti -3.211 -0.157 0.000", "N 2.773 1.601 -1.296", "N 2.773 1.601 1.296", "N -0.231 -0.133 -3.700", "N -0.231 -0.133 3.700", "N -0.230 -3.576 -1.289", "N -0.230 -3.576 1.289", "N -3.212 1.589 -1.289", "N -3.212 1.589 1.289"], "at_the_reference": ["Cr 0.000 0.000 0.000", "N -1.478 -0.853 -1.200", "N 0.000 1.706 -1.200", "N 1.478 -0.853 -1.200", "N 1.476 0.852 1.209", "N 0.000 -1.704 1.209", "N -1.476 0.852 1.209", "Ti -1.493 -0.862 2.441", "Ti 0.000 1.724 2.441", "Ti 1.493 -0.862 2.441", "Ti 1.499 0.865 -2.442", "Ti 0.000 -1.731 -2.442", "Ti -1.499 0.865 -2.442", "Ti 1.498 2.595 0.013", "Ti -1.498 -2.595 0.013", "Ti 2.996 0.000 0.013", "Ti 1.498 -2.595 0.013", "Ti -2.996 0.000 0.013", "Ti -1.498 2.595 0.013", "N 0.000 0.000 -3.653", "N 2.992 1.727 -1.214", "N 0.000 -3.455 -1.214", "N -2.992 1.727 -1.214", "N 2.992 -1.728 1.225", "N 0.000 3.455 1.225", "N -2.992 -1.728 1.225", "N 0.000 0.000 3.678"]}, "notes_on_the_results": {"doubts": ["In PBEsol the largest moments at the main sites are 1.82, 1.64 and 1.94 μB, unlike r²SCAN's, so its energies are of another magnetic state.", "The main site has the off-centre form that r²SCAN prefers. "]}, "run_times": ["r²SCAN relaxation of the perfect crystal, in the DFT code (2 atoms): 21 s on 8 vCPUs (AMD EPYC).", "a search of a boundary's structures on the learned potential PET-MAD (28 atoms): 35 s on 16 vCPUs (Intel Xeon).", "r²SCAN relaxation of a fault, with single points of it and of the perfect crystal, in the DFT code (28 atoms): 541 s on 16 vCPUs (AMD EPYC).", "a search of a guest's sites and forms on the learned potential PET-MAD (252 atoms): 75 s on 16 vCPUs (AMD EPYC).", "r²SCAN runs of the wide cell without a guest, in the DFT code, 2 runs (252 atoms): 325 to 843 s each on 16 vCPUs (AMD EPYC, Intel Xeon).", "r²SCAN relaxation and single point of a guest at one site, in the DFT code, 8 runs (252 atoms): 916 to 2,090 s each on 32 vCPUs (AMD EPYC, Intel Xeon).", "PBEsol search for the perfect crystal's volume, in the DFT code (2 atoms): 8 s on 8 vCPUs (AMD EPYC).", "PBEsol single points on r²SCAN's structures, in the DFT code, 2 runs (252 atoms): 1,055 to 1,502 s each on 32 vCPUs (AMD EPYC, AMD EPYC 9755).", "PBEsol single points on r²SCAN's structures, in the DFT code (252 atoms): 60 s on one H100.", "RPBE search for the perfect crystal's volume, in the DFT code (2 atoms): 6 s on 8 vCPUs (AMD EPYC).", "RPBE single points on r²SCAN's structures, in the DFT code, 2 runs (252 atoms): 1,053 to 1,666 s each on 32 vCPUs (Intel Xeon).", "RPBE single points on r²SCAN's structures, in the DFT code (252 atoms): 56 s on one H100."]}